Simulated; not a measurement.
{"series": "Core-level shifts of the host's atoms around a guest on a site of O next to F on a site of O in bixbyite In₂O₃", "what_changes": "the guest and the charge, and with them at times the shape or the kind of site", "about": "These values are gathered from the members' own records, and the series may have further members that aren't given here. A pair of members is compared in the methods that have both. The methods disagree on it if two put it in opposite orders, each by more than any stated margin, and it's otherwise too close to tell if one is within that margin. Signs are counted likewise. A percentage is null where the mean size is within the margin. Agreement between methods doesn't show that they're right.", "quantities": [{"quantity": "the In 3d shift of the defect's own In, or else of the one whose bonds it changes most, or if our count of bonds finds none, of the one within 5.5 Å that has the largest initial-state shift, against its own site in the perfect crystal (or, if it's on none, the mean of the sites), in eV", "methods_and_checks": ["Each is a ΔSCF shift in VASP, with a whole core hole, on r²SCAN's structure in a cell of 160 sites, and is positive for a higher binding energy. A small v is a vacancy. This method missed its lab check: r²SCAN's shifts of hosts' atoms were a mean 56% off those measured for the same bonds at surfaces, at interfaces and in films, mostly too large at charged defects and too small at neutral ones, and its shifts of guests were 89% off. That of Si–H in silicon had the wrong sign, and no metal's line was checked."], "members": [{"member": "C_O–F_O(+1)", "note": "The In is on or near a site of its own, 2.2 Å from the nearest part of the defect, and has 4 O at 2.16 to 2.26 Å, 1 C at 2.20 Å and 1 F at 2.44 Å.", "r²SCAN": 0.05, "HSE06": 0.05, "PBEsol": 0.06}, {"member": "C_O–F_O(-1)", "note": "The In is on or near a site of its own, 2.1 Å from the nearest part of the defect, and has 1 C at 2.12 Å, 4 O at 2.12 to 2.32 Å and 1 F at 2.66 Å.", "r²SCAN": -0.88, "HSE06": -0.93, "PBEsol": -0.76}], "agreement": {"margin": 0.1, "all methods": {"on_each_member's_sign": {"agree": 1, "disagree": 0, "too_close_to_tell": 1}, "on_each_pair's_order": {"agree": 1, "disagree": 0}}, "HSE06 against r²SCAN": {"on_each_member's_sign": {"agree": 1, "disagree": 0, "too_close_to_tell": 1}, "on_each_pair's_order": {"agree": 1, "disagree": 0}, "mean_difference": -0.025, "mean_absolute_difference_as_percent_of_the_mean_size": 5.4, "mean_absolute_difference_in_changes_between_members_as_percent_of_their_mean_size": 5.4}, "PBEsol against r²SCAN": {"on_each_member's_sign": {"agree": 1, "disagree": 0, "too_close_to_tell": 1}, "on_each_pair's_order": {"agree": 1, "disagree": 0}, "mean_difference": 0.065, "mean_absolute_difference_as_percent_of_the_mean_size": 14.0, "mean_absolute_difference_in_changes_between_members_as_percent_of_their_mean_size": 11.8}}}]}